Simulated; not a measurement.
{"formula": "Ca2NbN3", "space_group": "C2/c", "property": "pair of antisites", "of": {"defect": "Ca and Nb on each other's sites", "charge": 0}, "method": {"name": "r²SCAN supercell, relaxed in a fixed cell", "program": "dft", "known_error": "It wasn't checked against measurement; in our tests larger cells changed it by up to 0.52 eV, and may change it by more where the two atoms aren't neighbours or leave their sites."}, "notes": ["Two nearby atoms of unlike elements, from among Ca and Nb, were exchanged in a supercell of 72 atoms that repeats every 10.3 Å, and all atoms were relaxed in the fixed cell.", "Only the neutral defect was calculated, though in a crystal with a gap a charged one may cost less.", "The remaining notes are on the crystal's structure and ground state.", "The gap in r²SCAN is typically 20 to 30% too narrow, by our tests."], "caution": "The crystal's structure or ground state is in some doubt; see the notes after the results.", "values": {"energy_to_exchange_two_nearby_atoms_eV": 1.92}, "structure": {"cell": {"a": 10.343, "b": 6.724, "c": 5.949, "beta": 116.94}, "sites": [["Ca", "8f", 0.1672, 0.0837, 0.0798], ["Nb", "4e", 0, 0.4195, 0.25], ["N", "4e", 0, 0.1332, 0.25], ["N", "8f", 0.1416, 0.4385, 0.0617]], "relaxed_in": "r²SCAN", "starting_structure": "a guess, made by putting other elements into another crystal's structure, and relaxing or resizing it with learned potentials"}, "ground_state": {"method": "r²SCAN", "program": "dft", "energy_above_hull_meV_per_atom": 17, "magnetic_order": "none"}, "notes_on_the_results": {"notes": ["The cheapest pair is Ca–Nb (3.27 Å), whose exchange takes 1.92 eV.", "The mean distance to the atoms that were nearest to each site goes from 2.41 to 2.15 Å with Nb on Ca's site (5 N, which end at 1.89 to 2.73 Å) and from 1.98 to 2.29 Å with Ca on Nb's site (3 N). Those atoms are each site's nearest before the swap, and needn't be so afterwards. The distances that shorten by 0.4 Å or more, to under 3.6 Å, are 1 N–Nb from 2.39 to 1.89 Å, 1 N–Nb from 2.40 to 2.00 Å, 1 N–N from 3.47 to 2.88 Å, 1 N–N from 3.60 to 2.99 Å, 2 N–N from 4.11 to 3.51 Å and 1 N–N from 4.23 to 3.51 Å.", "The crystal's gap in r²SCAN is 1.44 eV, and the swap leaves no level deep in it, and no free electrons or holes.", "A learned potential (PET-OMat) gave DFT its first guesses, and found no other low minimum by pushing the atoms around this pair, leaving aside any in which it goes back. Also relaxed: Ca–Nb (3.31 Å), 0.36 eV higher.", "The remaining notes are on the crystal's structure and ground state.", "The crystal lies 17 meV per atom above another structure of this formula, one from our own calculations in space group Cc."]}, "run_times": {"this_property": ["The learned potential PET-OMat, relaxations of a supercell with an antisite pair (72 atoms, 2 defect positions): 67 s on 16 vCPUs (AMD EPYC).", "r²SCAN relaxation in a fixed cell, 3 runs (72 atoms, 5 k-points): from 24 s (6 steps) to 33 s (5 steps) on 16 vCPUs (AMD EPYC), summing to 84 s.", "r²SCAN single point, 6 runs (72 atoms): from 25 s to 81 s (both of those: 5 k-points, spin-polarised) on 16 vCPUs, summing to 4.5 min.", "r²SCAN single point, 2 runs (12 atoms): 6 s (30 k-points) and 11 s (120 k-points) on 4 vCPUs (AMD EPYC).", "Together these used 1.9 vCPU-hours.", "Its runs, timed or not, include those on the perfect crystal."]}}